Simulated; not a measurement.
{"material": "amorphous Sb₁₈Si₁₀Se₇₂", "family": "chalcogenide glasses", "design": {"Ge": 0, "As": 0, "Sb": 18, "Si": 10, "Ga": 0, "chalcogens": {"Se": 100}}, "nominal_atomic_percent": {"Sb": 18, "Si": 10, "Se": 72.0}, "method": "One small cell of this glass. Two learned potentials were used, both NEPs fitted to r²SCAN-D3. The second is the first, fitted further with 1,739 structures of Sb with S, Se or Te. The second quenched this cell from the melt, at the density of its own larger glasses. The first's quench, which is also among the runs, only gave the glass's own record its density. r²SCAN-D3 in the DFT code relaxed the atoms without spin, with the volume held, and HSE06 was run on the result. A gap lies between a cell's highest filled and lowest empty levels at Γ. The gap without tail states leaves about four orbitals per hundred atoms out of each band. The formation energy is from the elements' crystals, with no correction. The quench is many orders of magnitude faster than any real melt's, and the glass has no hydrogen or pores, so a deposited film may be denser or lighter. This composition may crystallise or unmix when it is really melted. The potentials' structures are approximate, which can leave the gaps a little too narrow, and the second's haven't been compared with measurements. No glass with Sb and without Ge was compared with measurements.", "check_against_measurements": "None of these values has been checked against measurements.", "atoms_in_the_cell": {"Sb": 14, "Se": 56, "Si": 8}, "shows_crystalline_order": false, "formation_energy_ev_per_atom": -0.187, "r2scan_gap_ev": null, "r2scan_gap_without_tail_states_ev": 1.75, "hse06_gap_ev": null, "hse06_gap_without_tail_states_ev": 2.269, "relaxation": {"converged": true, "largest_force_left_ev_per_angstrom": 0.061}, "structure_from_the_learned_potential": {"cubic_cell_side_angstrom": 13.432, "positions_angstrom": {"Sb": [[2.18, 11.12, 11.576], [7.154, 0.515, 0.474], [5.312, 4.75, 11.635], [9.367, 7.324, 5.251], [4.991, 5.646, 1.976], [5.088, 1.049, 3.742], [9.962, 5.641, 8.745], [10.016, 0.292, 3.542], [8.263, 9.389, 13.171], [3.021, 1.598, 11.444], [11.266, 12.244, 9.96], [1.768, 4.439, 8.913], [10.245, 3.18, 0.777], [6.566, 10.086, 7.862]], "Se": [[11.881, 6.611, 5.13], [4.489, 9.199, 9.205], [1.551, 11.817, 0.581], [8.752, 4.387, 6.785], [10.165, 5.581, 1.823], [3.847, 3.232, 6.293], [9.885, 12.369, 12.203], [0.221, 6.516, 9.451], [6.702, 4.492, 0.379], [10.913, 2.26, 5.044], [10.952, 3.451, 11.657], [0.945, 3.236, 4.795], [13.254, 0.17, 11.007], [5.964, 8.444, 12.482], [1.29, 11.448, 6.966], [12.517, 2.182, 1.637], [7.945, 8.003, 2.003], [8.84, 13.162, 5.854], [8.082, 1.826, 2.664], [4.676, 11.888, 11.851], [5.345, 6.368, 7.314], [5.649, 8.61, 4.903], [11.583, 8.826, 11.511], [5.529, 2.247, 11.091], [7.657, 10.8, 10.135], [9.307, 2.131, 10.617], [10.37, 1.032, 8.857], [2.627, 8.362, 0.85], [6.357, 4.826, 4.055], [9.807, 9.843, 4.485], [11.257, 10.221, 1.443], [0.427, 5.93, 2.068], [7.473, 5.407, 9.968], [5.844, 8.922, 2.563], [1.901, 3.964, 11.456], [12.514, 8.675, 0.214], [2.75, 0.924, 8.91], [0.419, 7.877, 7.551], [5.37, 12.392, 7.595], [13.131, 2.99, 8.383], [3.623, 9.734, 5.481], [7.717, 11.683, 1.52], [2.908, 6.397, 4.617], [9.669, 7.511, 11.747], [5.786, 2.667, 7.55], [3.223, 10.509, 1.571], [9.634, 8.002, 7.758], [4.661, 0.545, 1.239], [3.276, 3.638, 2.006], [6.141, 12.101, 4.058], [11.674, 12.266, 0.329], [9.525, 11.032, 6.527], [2.961, 13.335, 4.798], [13.016, 13.095, 7.213], [2.622, 8.548, 11.956], [0.78, 9.928, 8.684]], "Si": [[4.489, 11.844, 5.581], [0.486, 0.925, 8.954], [5.656, 10.055, 10.94], [4.655, 5.211, 5.482], [6.772, 4.709, 7.888], [11.944, 5.404, 3.213], [1.878, 4.757, 3.394], [12.401, 3.187, 3.658]]}}, "structure_relaxed_by_dft": {"cubic_cell_side_angstrom": 13.432, "positions_angstrom": {"Sb": [[1.557, 10.871, 12.135], [7.129, 0.243, 0.672], [5.257, 4.886, 11.455], [9.321, 6.613, 5.453], [5.434, 5.791, 1.69], [4.501, 1.261, 3.669], [10.087, 5.801, 9.258], [10.142, 13.258, 3.62], [8.162, 9.702, 13.383], [2.681, 1.92, 11.421], [10.939, 12.462, 10.168], [1.253, 4.433, 8.733], [10.223, 2.937, 0.413], [6.318, 10.454, 8.235]], "Se": [[11.875, 6.064, 5.119], [4.606, 8.988, 9.494], [1.498, 11.626, 1.193], [8.931, 4.207, 6.806], [10.148, 5.214, 1.784], [3.824, 3.405, 6.321], [10.034, 12.903, 12.591], [12.976, 6.48, 9.4], [7.034, 4.746, 13.332], [11.384, 1.756, 4.887], [11.113, 3.62, 11.434], [1.354, 2.891, 3.97], [13.137, 0.302, 10.812], [5.771, 8.795, 12.995], [1.52, 11.41, 7.926], [12.535, 1.98, 1.17], [8.105, 7.864, 1.983], [9.29, 12.539, 6.023], [8.415, 1.533, 2.638], [3.872, 11.947, 11.687], [5.721, 6.455, 6.636], [7.419, 9.652, 5.149], [11.172, 8.995, 11.171], [5.223, 2.358, 11.079], [7.179, 11.373, 10.772], [9.128, 2.575, 10.678], [9.659, 0.981, 9.021], [2.642, 8.405, 1.392], [6.402, 4.331, 3.641], [9.818, 9.341, 4.296], [11.297, 9.967, 1.262], [0.311, 5.889, 1.834], [7.125, 5.671, 9.732], [6.317, 8.572, 3.322], [1.548, 4.27, 11.323], [12.5, 8.707, 13.076], [2.444, 1.57, 8.825], [13.373, 8.021, 7.696], [4.96, 12.653, 8.047], [12.611, 2.985, 8.106], [4.808, 9.899, 5.806], [7.653, 11.443, 1.841], [3.057, 6.258, 4.189], [9.473, 7.413, 11.318], [5.866, 2.731, 7.282], [3.495, 10.529, 1.796], [9.562, 7.815, 7.736], [4.611, 0.327, 1.244], [3.466, 4.079, 1.135], [6.391, 13.248, 4.704], [11.763, 12.166, 0.588], [10.79, 10.734, 5.979], [2.841, 13.023, 4.856], [13.265, 12.914, 7.122], [2.47, 8.42, 12.45], [0.436, 9.848, 9.235]], "Si": [[4.716, 12.196, 5.819], [0.214, 1.061, 8.733], [5.305, 10.209, 11.289], [4.8, 5.074, 5.08], [6.889, 4.75, 7.621], [11.99, 5.048, 3.083], [2.028, 4.734, 2.764], [12.584, 2.821, 3.282]]}}, "notes_on_the_results": {"why_null": "Values of r2scan_gap_ev and hse06_gap_ev that aren't known to be sound are left out."}, "run_times": ["the first learned potential's quench at 0.5 K/ps in LAMMPS, 4 melts to a run, 4 runs (400 atoms): 5,841 to 5,943 s each on 4 vCPUs (AMD EPYC).", "the second learned potential's quench at 0.5 K/ps in LAMMPS, 16 melts to a run: 5,404 s on 16 vCPUs (AMD EPYC).", "the second learned potential's quench of small cells in LAMMPS, 6 cells to a run: 95 s on 8 vCPUs (Intel Xeon).", "r²SCAN-D3 relaxation of the atoms in the DFT code, 6 cells to a run: 582 s on 16 vCPUs (Intel Xeon).", "HSE06 single point, 6 cells to a run: 268 s on 16 vCPUs (Intel Xeon).", "r²SCAN-D3 single point, 6 cells to a run: 45 s on 16 vCPUs (AMD EPYC)."]}